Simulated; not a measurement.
{"film": "amorphous In–Ga–Sn–Zn oxide (In:Ga:Sn:Zn = 2:1:1:2)", "defect": "an oxygen vacancy", "series": "Oxygen vacancies in amorphous In–Ga–Sn–Zn oxide (In:Ga:Sn:Zn = 2:1:1:2), from site to site", "method": "Plane-wave PAW DFT in our DFT code, at the one k-point (¼, ¼, ¼) and at the film's own fixed lattice. r²SCAN found the structures, with the middle of a smooth cutoff at 330 eV in the searches and then at 540 eV. HSE06, DD-PBE0 and HISS are single points at those structures, at 510 eV. DD-PBE0 has 1/ε∞ = 0.259 of exact exchange, by the film's calculated ε∞, and HISS is a double range-separated hybrid. An even number of electrons was relaxed without spin, and then tested for a lower magnetic state in r²SCAN, but in the hybrids only at saddles with a narrow gap. \"HSE06, relaxed\" is no single point, but has each structure converged again in HSE06. At each charge DFT relaxed starting structures about the site, and for a full shell that stayed there a learned potential proposed more. The lowest form at the site was taken, which needn't be the lowest in the cell. Where hops were searched, it then settled, step by step, into any lower minimum that it reaches with its electrons kept, either over less than 0.2 eV or, if that minimum is no hop away, by a way no higher than its lowest hop. Values are for the settled form unless they say otherwise. A vacancy lies at that O site of the perfect film which is left over when all O are matched to those by the least movement, so it can move while trapped electrons stay on some of the same metals. An ionised one often settles at another site, and its main level then includes that move. Annealing, which wasn't done, would let an ionised one find lower sites and the glass close up further about it, and so raise its levels. Where no other start held two electrons, some moved metals or an O by 1 to 3 Å to make room for them, and how fast such a form arises is unknown. A hop moves an O or H by over 1.5 Å to another site, or changes what an H is bonded to. It keeps any trapped electrons at every minimum and saddle on its way, and in r²SCAN has a barrier back of at least 0.15 eV. Its barrier is r²SCAN's highest saddle over the start, with no zero-point energy or correction for images. Where it has several, those within 0.1 eV of that one were tested too, and some lower ones, as where its prefactor is large. Its rate adds the waiting time over any of them that lengthens the wait by a quarter or more in some method. An untested one may still be the slowest. A rate is along that one way, and counts no time in any minimum but the start. A hop's end may fall further. A single hop may be undone, so these aren't the activation energies of diffusion. Climbing-image nudged elastic bands (NEBs) ran towards the likeliest neighbouring minima. A saddle was sought at each hump, and any that converged was relaxed down both sides, until saddles, or NEBs with no hump, joined the two ends, or a few rounds had run. The lowest hops found are given, with each sort of end in turn. Rates are from harmonic transition-state theory with quantum modes and no thermal expansion, times Skodje and Truhlar's tunnelling factor for a parabolic barrier. A prefactor is one saddle's rate divided by exp(−barrier/kT), so it includes the zero-point energy, which the barrier leaves out. Every method's rate has r²SCAN's prefactor, in which any other mode within 15 cm⁻¹ of zero counts as 15. The modes are the whole cell's, at the lower cutoff. Structures and charges are r²SCAN's. A metal counts as bonded to O and to H within 2.65 and 2.45 Å for In, 2.35 and 2.2 Å for Ga, 2.6 and 2.35 Å for Sn and 2.5 and 2.25 Å for Zn. A bond to O is broken or made if it passes that by 0.15 Å on both sides. Coordinates are in Å from the O, the vacant site, the H or the middle of two H.", "film's_making": "The film is modelled by 6 cubic and periodic cells of 145 atoms, with no surface and no hydrogen of their own. They're fully oxidised (In at +3, Ga at +3, Sn at +4, Zn at +2), so no cation dopes them, and they have no carriers. A learned potential cooled each from a melt, at 30 K/ps from 1,900 to 700 K, at no pressure. Its cations began mixed at random, and cells so small can't show whether they would separate. 1 more of this film's cells was dropped for beginning to crystallise. r²SCAN relaxed the cells to zero pressure, though a cube keeps a shear stress, mostly of 1 to 2 GPa, and aged them: it put a vacancy (neutral, and +2) or a proton at each O, or a hydride beside each metal atom, relaxed, undid that and relaxed again, and kept forms that were over 0.04 eV lower with no O–O or metal–metal bond. A wider search can still find lower ones. A sputtered or ALD film isn't made so, and its structure may differ.", "known_errors": "A random sample of defects was repeated, across some tens of amorphous oxides of In or Sn with various other cations. At the same structures, 55 r²SCAN barriers differed in VASP by 0.04 eV (root mean square; 5% of their mean). Against the RPA at the same structures, 227 barriers differed by 14% of their mean in r²SCAN, 8% in HSE06, 7% in DD-PBE0 and 18% in HISS (root mean squares). On average r²SCAN's were 7% lower, and HISS's 7% higher. The following tests are of the same methods in amorphous In–Ga–Zn oxides, and not in this film. At 34 sites r²SCAN's search was repeated with twice the effort and another seed. Of their 50 lowest barriers, 37 stayed within 0.05 eV. The rest moved by a median of 24%, and three several-fold, mostly as the defect began in another form. At the full cutoff and with opposite finite differences, 12 hops' r²SCAN prefactors moved by 0.08 of a decade (root mean square; 20%), but the harmonic approximation itself wasn't tested. Converged again in cells eight times as large, in r²SCAN at the lower cutoff, 61 barriers moved by 0.10 eV (root mean square; 12% of their mean), and most where the defect rearranges the film widely. Nine more had saddles whose filled level lay over r²SCAN's conduction edge or within 0.3 eV of it, and at least four of those ionised. Even with their electrons kept at the defect, the nine fell by 25% on average (17% in HSE06 at those structures), and two by over 75%. ", "lab_check": "Nothing that this method gives for defects in this film has been checked against measurements. Against six measured amorphous oxides with Sn or Mg, HSE06's gaps were on average 31% too narrow, and HISS's and DD-PBE0's 12 and 15% off (root mean squares). What follows is of the same method in oxides of In, Ga and Zn alone. We found no measured barrier or rate that is known to be this defect's, so these values are unchecked. Models of films' anneals and transistors' drift that were built on like calculations have missed their tests against measurements.", "cell": {"atoms": "In20 Ga10 Sn10 Zn20 O85", "side_Å": 12.21, "film's_density_g/cm³": 6.36}, "site": "cell 6, site 81 (InGaZn), an O that was chosen at random, apart from its cell's others", "charges": [{"charge": "+2", "start": {"vacant_O_site_in_the_perfect_film,_which_isn't_the_chosen_one": {"its_metals_(and_how_many_O_each_has)": "Ga at 1.89 Å (4 O), Ga at 1.94 Å (5 O), Ga at 1.98 Å (5 O), In at 2.20 Å (5 O)", "Bader_charge_e": -1.34, "electron's_potential_energy_over_the_mean_at_O_eV": -0.33}}, "search": "19 relaxations at neighbouring places, 45 NEBs and 52 saddles", "hops": [{"hop": "the vacancy moves", "saddles_on_the_way": 4, "at_the_highest": "a rearrangement on the way", "film's_change": {"furthest_move": "O by 1.50 Å", "move_over_0.5_Å": "6 O, 1 Sn, 2 Ga and 1 Zn", "bonds_broken": "2 In–O, 3 Ga–O, 1 Sn–O and 3 Zn–O", "bonds_made": "4 In–O, 1 Ga–O and 1 Sn–O"}, "saddle": {"its_unstable_mode_moves_most": "O", "moving_O's_metals": "Ga at 1.87 Å (5 O), Zn at 2.07 Å (5 O), Zn at 2.20 Å (4 O), Ga at 2.31 Å (5 O)", "atoms_within_3.5_Å_of_the_moving_O_xyz": "O 0.00 0.00 0.00; Ga 1.01 -0.57 1.46; Zn -2.03 0.39 0.11; Zn 1.64 1.04 -1.02; Ga 0.05 -2.26 -0.48; O -0.17 -2.16 1.44; O 0.64 -1.44 -2.11; O 2.64 0.59 0.51; Ga -0.38 -0.01 -2.73; Zn -0.37 2.11 1.75; O -1.93 0.70 -1.96; O 0.77 0.82 2.66; O 0.49 1.65 -2.47; O -2.15 1.32 1.90; Zn -1.08 2.53 -1.61; O -1.17 3.15 0.23; O -1.63 -2.80 -1.04", "imaginary_wavenumber_cm⁻¹": 96}, "end": {"metals_about_the_emptied_site": "Ga3"}, "end_over_the_start_eV": {"r²SCAN": -0.23, "HSE06": -0.2, "DD-PBE0": -0.22, "HISS": -0.34, "HSE06, relaxed": -0.2}, "barrier_eV": {"r²SCAN": 0.38, "HSE06": 0.43, "DD-PBE0": 0.43, "HISS": 0.44, "HSE06, relaxed": 0.43}, "barrier's_range_across_methods": {"eV": 0.05, "percent_of_their_mean": 12}, "zero-point_change_eV": -0.02, "other_saddles_that_slow_it": [{"over_r²SCAN's_highest_eV": {"r²SCAN": -0.02, "HSE06": -0.03, "DD-PBE0": -0.03, "HISS": -0.06}, "imaginary_wavenumber_cm⁻¹": 74, "zero-point_change_eV": 0.0, "prefactor_THz": {"100 °C": 2.8, "250 °C": 2.9, "400 °C": 3.0}}], "rates": {"100 °C": {"prefactor_THz": 5.2, "log10_of_the_rate_per_second": {"r²SCAN": 7.2, "HSE06": 6.6, "DD-PBE0": 6.7, "HISS": 6.7, "HSE06, relaxed": 6.7}, "range_in_decades": 0.6}, "250 °C": {"prefactor_THz": 5.1, "log10_of_the_rate_per_second": {"r²SCAN": 8.7, "HSE06": 8.3, "DD-PBE0": 8.3, "HISS": 8.3, "HSE06, relaxed": 8.3}, "range_in_decades": 0.4}, "400 °C": {"prefactor_THz": 5.0, "log10_of_the_rate_per_second": {"r²SCAN": 9.5, "HSE06": 9.2, "DD-PBE0": 9.2, "HISS": 9.2, "HSE06, relaxed": 9.2}, "range_in_decades": 0.3}}, "notes": ["Its rates count the other saddle given too, while the barrier and the prefactor beside them are those of r²SCAN's highest alone. A height over it is from single points at both saddles, as the search left them, with spin tested only at a narrow gap. Relaxed HSE06 takes HSE06's."]}, {"hop": "the vacancy moves", "saddles_on_the_way": 2, "at_the_highest": "a rearrangement on the way", "film's_change": {"furthest_move": "O by 1.98 Å", "move_over_0.5_Å": "6 O, 1 Ga and 1 In", "bonds_broken": "4 In–O, 1 Ga–O and 1 Zn–O", "bonds_made": "2 In–O and 1 Ga–O"}, "saddle": {"its_unstable_mode_moves_most": "O", "moving_O's_metals": "Ga at 1.84 Å (4 O), In at 2.01 Å (4 O)", "atoms_within_3.5_Å_of_the_moving_O_xyz": "O 0.00 0.00 0.00; Ga -0.70 0.12 -1.70; In 1.86 -0.18 0.75; O -2.24 0.95 -1.05; Ga 0.78 2.77 0.20; In -0.92 -2.76 -0.59; O -1.57 -1.50 -2.03; O 0.61 0.87 -2.84; In -2.84 0.29 1.07; O 2.14 1.92 1.07; O 1.57 -0.97 2.68; O -1.68 1.17 2.62; O 0.25 -3.17 1.06; Zn -0.13 0.26 3.41; O -0.82 3.30 0.69", "imaginary_wavenumber_cm⁻¹": 147}, "end": {"metals_about_the_emptied_site": "InGaZn"}, "end_over_the_start_eV": {"r²SCAN": 0.67, "HSE06": 0.51, "DD-PBE0": 0.49, "HISS": 0.29, "HSE06, relaxed": 0.51}, "barrier_eV": {"r²SCAN": 0.97, "HSE06": 0.84, "DD-PBE0": 0.83, "HISS": 0.73, "HSE06, relaxed": 0.84}, "barrier's_range_across_methods": {"eV": 0.25, "percent_of_their_mean": 29}, "zero-point_change_eV": 0.05, "other_saddles_that_slow_it": [{"over_r²SCAN's_highest_eV": {"r²SCAN": -0.18, "HSE06": -0.26, "DD-PBE0": -0.27, "HISS": -0.41}, "imaginary_wavenumber_cm⁻¹": 102, "zero-point_change_eV": 0.08, "prefactor_THz": {"100 °C": 0.031, "250 °C": 0.046, "400 °C": 0.056}}], "rates": {"100 °C": {"prefactor_THz": 0.38, "log10_of_the_rate_per_second": {"r²SCAN": -1.6, "HSE06": 0.3, "DD-PBE0": 0.3, "HISS": 1.8, "HSE06, relaxed": 0.2}, "range_in_decades": 3.3}, "250 °C": {"prefactor_THz": 0.5, "log10_of_the_rate_per_second": {"r²SCAN": 2.3, "HSE06": 3.6, "DD-PBE0": 3.7, "HISS": 4.7, "HSE06, relaxed": 3.6}, "range_in_decades": 2.4}, "400 °C": {"prefactor_THz": 0.57, "log10_of_the_rate_per_second": {"r²SCAN": 4.3, "HSE06": 5.4, "DD-PBE0": 5.5, "HISS": 6.3, "HSE06, relaxed": 5.4}, "range_in_decades": 2.0}}, "notes": ["Its rates count the other saddle given too, while the barrier and the prefactor beside them are those of r²SCAN's highest alone. A height over it is from single points at both saddles, as the search left them, with spin tested only at a narrow gap. Relaxed HSE06 takes HSE06's."]}, {"hop": "the vacancy moves", "saddles_on_the_way": 2, "at_the_highest": "a rearrangement on the way", "film's_change": {"furthest_move": "O by 1.93 Å", "move_over_0.5_Å": "6 O and 1 Ga", "bonds_broken": "4 In–O, 1 Ga–O and 1 Zn–O", "bonds_made": "2 Ga–O"}, "saddle": {"its_unstable_mode_moves_most": "O", "moving_O's_metals": "Ga at 1.90 Å (4 O), Zn at 2.09 Å (5 O), In at 2.13 Å (6 O)", "atoms_within_3.5_Å_of_the_moving_O_xyz": "O 0.00 0.00 0.00; Ga 1.17 0.18 1.49; Zn -0.31 0.29 -2.05; In -1.88 0.34 0.96; O -0.21 0.94 2.37; Ga -0.10 -2.56 -0.19; O -1.71 -2.01 0.59; O 1.43 -1.96 -1.20; Zn 1.60 2.06 -0.76; O 1.67 0.67 -2.11; O 2.61 0.81 0.50; Ga 2.74 -0.43 -1.03; O -1.71 -1.07 -2.28; O -1.89 1.64 -2.09; O -3.44 -0.13 -0.39", "imaginary_wavenumber_cm⁻¹": 120}, "end": {"metals_about_the_emptied_site": "In2Zn2"}, "end_over_the_start_eV": {"r²SCAN": 0.83, "HSE06": 0.69, "DD-PBE0": 0.68, "HISS": 0.62, "HSE06, relaxed": 0.67}, "barrier_eV": {"r²SCAN": 1.0, "HSE06": 0.87, "DD-PBE0": 0.87, "HISS": 0.82, "HSE06, relaxed": 0.86}, "barrier's_range_across_methods": {"eV": 0.18, "percent_of_their_mean": 20}, "zero-point_change_eV": 0.04, "rates": {"100 °C": {"prefactor_THz": 0.37, "log10_of_the_rate_per_second": {"r²SCAN": -1.9, "HSE06": -0.2, "DD-PBE0": -0.1, "HISS": 0.5, "HSE06, relaxed": -0.1}, "range_in_decades": 2.4}, "250 °C": {"prefactor_THz": 0.44, "log10_of_the_rate_per_second": {"r²SCAN": 2.0, "HSE06": 3.3, "DD-PBE0": 3.3, "HISS": 3.7, "HSE06, relaxed": 3.3}, "range_in_decades": 1.7}, "400 °C": {"prefactor_THz": 0.47, "log10_of_the_rate_per_second": {"r²SCAN": 4.2, "HSE06": 5.2, "DD-PBE0": 5.2, "HISS": 5.5, "HSE06, relaxed": 5.2}, "range_in_decades": 1.3}}}]}, {"charge": "0", "start": {"vacant_O_site_in_the_perfect_film": {"its_metals_(and_how_many_O_each_has)": "Ga at 1.84 Å (4 O), Zn at 1.90 Å (4 O), In at 2.15 Å (5 O)", "Bader_charge_e": -1.31, "electron's_potential_energy_over_the_mean_at_O_eV": -0.15}, "trapped_electrons": {"of_the_highest_filled_level": "Ga with 3 O has 19% (and gains 0.75 e), Zn with 3 O has 17% (and gains 0.42 e)", "closest_of_those_metals": "Ga–Zn at 2.42 Å, against 3.25 in the perfect film"}}, "search": "14 relaxations at neighbouring places, 20 NEBs and 26 saddles", "ionising": "It can give electrons to the conduction band. In r²SCAN the lowest such way found has its top 0.74 eV over the start. That is only an upper bound, and has no rate, since the band lies well over its true edge at this k-point. That way is lower than any hop that was found at this charge, so in r²SCAN it would probably ionise first.", "hops": [{"hop": "the vacancy moves", "saddles_on_the_way": 2, "at_the_highest": "a rearrangement on the way", "film's_change": {"furthest_move": "O by 2.09 Å", "move_over_0.5_Å": "2 O, 1 In, 1 Zn and 1 Ga", "bonds_broken": "2 In–O, 1 Ga–O and 1 Zn–O", "bonds_made": "1 In–O and 1 Ga–O"}, "saddle": {"its_unstable_mode_moves_most": "O", "moving_O's_metals": "Zn at 1.90 Å (4 O), Zn at 1.94 Å (3 O), Zn at 2.16 Å (5 O)", "atoms_within_3.5_Å_of_the_moving_O_xyz": "O 0.00 0.00 0.00; Zn -0.07 1.78 -0.66; Zn -1.56 -1.15 0.15; Zn 1.18 -1.78 0.31; O -0.48 -2.42 1.15; In 0.28 -0.37 -2.94; O 1.64 -1.64 -1.86; O 0.61 1.64 -2.50; Zn -0.03 1.33 2.76; O -1.98 2.36 -0.84; Zn 2.66 1.78 0.40; O 2.04 1.37 2.16; O 3.05 -1.23 0.61; O 1.20 3.22 -0.11; O 0.26 -0.45 3.40; O 3.09 0.98 -1.31", "imaginary_wavenumber_cm⁻¹": 102}, "end": {"trapped_electrons": {"of_the_highest_filled_level": "Zn with 3 O has 16% (and gains 0.41 e), In with 4 O has 16% (and gains 0.53 e)", "closest_of_those_metals": "Zn–In at 2.65 Å, against 3.63 in the perfect film"}, "metals_about_the_emptied_site": "GaZn3"}, "end_over_the_start_eV": {"r²SCAN": 0.83, "HSE06": 0.83, "DD-PBE0": 0.86, "HISS": 0.95, "HSE06, relaxed": 0.82}, "barrier_eV": {"r²SCAN": 1.2, "HSE06": 1.29, "DD-PBE0": 1.3, "HISS": 1.44, "HSE06, relaxed": 1.28}, "barrier's_range_across_methods": {"eV": 0.24, "percent_of_their_mean": 19}, "zero-point_change_eV": -0.05, "other_saddles_that_slow_it": [{"over_r²SCAN's_highest_eV": {"r²SCAN": -0.1, "HSE06": -0.13, "DD-PBE0": -0.12, "HISS": -0.17}, "imaginary_wavenumber_cm⁻¹": 100, "zero-point_change_eV": -0.02, "prefactor_THz": {"100 °C": 2.5, "250 °C": 2.4, "400 °C": 2.3}}], "rates": {"100 °C": {"prefactor_THz": 62.0, "log10_of_the_rate_per_second": {"r²SCAN": -2.8, "HSE06": -3.7, "DD-PBE0": -3.9, "HISS": -5.7, "HSE06, relaxed": -3.7}, "range_in_decades": 3.0}, "250 °C": {"prefactor_THz": 53.0, "log10_of_the_rate_per_second": {"r²SCAN": 1.6, "HSE06": 1.0, "DD-PBE0": 0.8, "HISS": -0.4, "HSE06, relaxed": 1.0}, "range_in_decades": 2.0}, "400 °C": {"prefactor_THz": 49.0, "log10_of_the_rate_per_second": {"r²SCAN": 4.0, "HSE06": 3.5, "DD-PBE0": 3.4, "HISS": 2.5, "HSE06, relaxed": 3.6}, "range_in_decades": 1.5}}, "notes": ["At the end, in r²SCAN, the highest filled level lies over the conduction edge or within 0.3 eV of it, so in a larger cell the band may take its electrons.", "Its rates count the other saddle given too, while the barrier and the prefactor beside them are those of r²SCAN's highest alone. A height over it is from single points at both saddles, as the search left them, with spin tested only at a narrow gap. Relaxed HSE06 takes HSE06's."]}], "notes": ["The search went on past any minimum in which its electrons stayed on the same two metals, or in the same lone pair of a Sn, Sb or Ge, and counted that as its own site."]}], "note_on_the_runs": "A run of rough relaxations has up to four, with the time of all and the steps of the longest.", "run_times": ["rough r²SCAN relaxations of a search, in our DFT code, 11 runs (144 atoms): 125 to 662 s each on 4 vCPUs (AMD EPYC).", "rough r²SCAN bands, with their saddles and descents, in our DFT code, 65 runs (144 atoms): 229 to 5,545 s each on 4 vCPUs (AMD EPYC, Intel Xeon).", "r²SCAN saddle search and single point, in our DFT code, 5 runs (144 atoms): 266 to 628 s each on 8 vCPUs (AMD EPYC, Intel Xeon).", "single points in HSE06, DD-PBE0, HISS, with the search for lower states, in our DFT code, 8 runs (144 atoms): 36 to 84 s each on one H100.", "HSE06 saddle search and single point, in our DFT code, 4 runs (144 atoms): 26 to 35 s each on one H100.", "r²SCAN relaxation and single point, in our DFT code, 4 runs (144 atoms): 447 to 803 s each on 8 vCPUs (Intel Xeon).", "HSE06 relaxation and single point, in our DFT code, 4 runs (144 atoms): 21 to 34 s each on one H100.", "the whole cell's rough r²SCAN force constants, by finite differences, in our DFT code, 10 runs (144 atoms): 120 to 186 s each on one H100.", "single points in r²SCAN, HSE06, DD-PBE0, HISS, with the search for lower states, in our DFT code, 8 runs (144 atoms): 38 to 71 s each on one H100."]}